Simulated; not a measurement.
{"reaction": "RhCl(CO)2 + HN(CH3)2 → Rh(N(CH3)2)(CO)2 + HCl", "what": "Protolysis in the gas: the N(CH3)2 of HN(CH3)2 takes the place of Cl on Rh, and that leaves with its H.", "about": "One reaction of two uncharged molecules in the gas. The first is a precursor for atomic layer or chemical vapour deposition, a fragment of one or the product of its earlier exchanges, and the other a co-reactant, etchant, by-product or radical that it may meet. Such reactions run where doses overlap, and are only analogues of those on a surface. The reaction was listed by rule, so the same pair may react faster in another way, and its molecules may never have been made. Each is taken as a monomer, though some, such as BH3 and many of Al's, dimerise. Formulas show which atoms are joined, and no multiple bonds.", "method": {"program": "PySCF 2.15.1, in Gaussian basis sets with density fitting. Elements beyond Kr have scalar-relativistic core potentials, and lighter ones no relativity.", "search": "The learned potential OrbMol-v2 searched each molecule's shapes, conformers and spins. It sought the path from random guesses with the bonds half made, and by drawing the free molecules together, and followed each saddle down on both sides. Isomers of one complex are taken to interconvert freely.", "structures": "The lowest few forms of each molecule and the lowest path's saddles were relaxed in ωB97X-D3(BJ), in def2-TZVP with def2-SVP on C and H. So were that path's intermediates, and the reactants' complex and the deepest one where the potential binds them by over 34 kJ/mol, in one whole spin. That functional also gave the harmonic vibrations (by finite differences), the dipoles, the Mayer bond orders and the Hirshfeld charges, whose free atoms are spherical, spin-restricted Hartree–Fock ones.", "energies": "Single points on those structures in def2-TZVPD, with no counterpoise correction. ωB97M-V is the main method, and each molecule has the spin that is lowest in it. Open shells are unrestricted, and so is a singlet saddle, pair's complex or molecule with a partly filled d shell, where ωB97X-D3(BJ) finds that lower. Those states were tested for stability only in that functional, from which the others start. The d⁰ molecules of Cr, Ru and Os were tested too, unless a doubt says otherwise, but are taken as open shells only where all four functionals prefer that by 8 kJ/mol or more, since exact exchange favours it. Other singlet molecules are restricted and untested. r²SCAN has no exact exchange, and usually puts barriers too low. Spin–orbit coupling is left out, but for the levels of free O, OH and halogen atoms, which are from separate first-order PBE0 runs in our DFT code.", "CCSD(T)": "On restricted Hartree–Fock orbitals with a frozen core, in def2-TZVPP, plus MP2's change on going to def2-QZVPP. It isn't extrapolated to a complete basis. Transition metals' outer s and p shells, and the d shells of Ga to Br and In to I, are correlated in these valence bases with no counterpoise correction, which overbinds their saddles and complexes (by up to 26 kJ/mol, or 39%, in a few tests in MP2).", "thermal_terms": "Ideal gases at 1 bar, of rigid rotors with unscaled harmonic vibrations, each in one conformer. The entropy of modes under about 100 cm⁻¹ is damped by Grimme's formula. All the methods share these terms.", "rates": "Transition-state theory from the free reactants over each saddle, with Eckart's tunnelling. That is in series with their meeting, as hard spheres 5 Å across, and with the products' parting, by detailed balance with such a meeting (or for a single product, with its falling apart at kT/h). They're forward rates, in the limit of high pressure, with any complex in a steady state. An error of 10 kJ/mol changes one eightfold at 300 °C. The shared entropies' error can be tenfold too, and isn't in the spread."}, "known_errors": ["Against measurements on small molecules, ωB97M-V missed three of our five marks. Its reaction enthalpies are off by 7 kJ/mol on average (8%) in 27 cases with no transition metal, which passed, and by 20 (24%) in 14 with one, which missed. Its 16 rates of abstraction are off threefold on average, which passed. Its 12 other rates are off twentyfold, and their changes between like cases by 106%, which missed. The worst are its only two of transition metals: Ti(NMe2)4 with NH3 is ten million times too slow, for no known reason, and Fe(CO)4 with H2, which changes spin, 20,000 times too fast. Its 20 activation energies are off by 7 kJ/mol (42%), which missed. In that order CCSD(T), which lacks that Ti case, is off by 6%, 16%, elevenfold, eightfold and 21%. Four more cases have no calculated rate. Nearly all the rates are of silanes and germanes, and none is of Mo, W, Ru, Rh or Ir, nor of an exchange between centres, a silylation, an addition to an oxo or a transfer of O.", "In 47 random cases with a rate, most of them small, a separate search from other random starts gave one over ten times higher in 1 (2%), by 300,000 times, and over ten times lower in 2.", "DFT refines only the potential's lowest saddle for a stage, unless that fails. "], "molecules": {"RhCl(CO)2": {"spin": "singlet", "reacting_bonds": ["Rh–Cl 2.24 Å, order 0.84"], "charges_e": ["Rh +0.27"], "dipole_D": 3.4, "symmetry_number": 1}, "HN(CH3)2": {"spin": "singlet", "reacting_bonds": ["H–N 1.01 Å, order 0.98"], "dipole_D": 1.07, "symmetry_number": 1}, "Rh(N(CH3)2)(CO)2": {"spin": "singlet", "reacting_bonds": ["Rh–N 1.91 Å, order 0.80"], "charges_e": ["Rh +0.22"], "dipole_D": 1.55, "symmetry_number": 1}, "HCl": {"spin": "singlet", "reacting_bonds": ["H–Cl 1.28 Å, order 0.99"], "dipole_D": 1.26, "symmetry_number": 1}}, "reaction_enthalpy_at_298_K_kJ_mol": {"ωB97M-V": 73.8, "PW6B95-D3(BJ)": 67.5, "PBE0-D3(BJ)": 63.5, "r²SCAN-D4": 49.1, "CCSD(T)": 49.8, "range": "24.7 kJ/mol, 41% of their mean size", "signs": "agree"}, "of_which_zero_point_kJ_mol": -13.5, "reaction_entropy_at_298_K_J_mol_K": -29.0, "ωB97M-V_reaction_free_energy_at_1_bar_kJ_mol": {"100 °C": 85.0, "200 °C": 88.3, "300 °C": 91.4, "400 °C": 94.4}, "paths": [{"whole_spin": "singlet", "tries": 64, "path": "The lowest found. A lower one may exist.", "stages": [{"no_barrier": "On the potential the free products can fall together into the reactants' complex with no barrier. ωB97X-D3(BJ) single points at 18 places on that approach, from +5 to -277 kJ/mol over those molecules in their lowest spins, show none over 4 kJ/mol, though one between two of them wouldn't show, and that functional and basis tend to bind more than ωB97M-V does."}], "lowest_complexes_found": [{"what": "the reactants' complex", "enthalpy_over_the_free_reactants_at_298_K_kJ_mol": {"ωB97M-V": -170.8, "PW6B95-D3(BJ)": -162.0, "PBE0-D3(BJ)": -169.1, "r²SCAN-D4": -173.4, "range": "11.4 kJ/mol, 7% of their mean size", "signs": "agree"}, "entropy_at_298_K_J_mol_K": -176.5, "parting": ["Rh–Cl 2.33 Å, order 0.70", "H–N 1.02 Å, order 0.92"], "forming": ["Rh–N 2.13 Å, order 0.39", "H–Cl 2.39 Å, order 0.07"], "charge_on_the_first_reactants_atoms_e": -0.24}]}], "rates": {"no_saddle": "The methods enter only by the reaction's free energy, so their agreement says nothing of the rate's error.", "°C": [100, 200, 300, 400], "log10_rate_constant_cm3_per_molecule_and_s": {"ωB97M-V": [-21.3, -19.1, -17.6, -16.6], "PW6B95-D3(BJ)": [-20.4, -18.4, -17.1, -16.1], "PBE0-D3(BJ)": [-19.9, -18.0, -16.7, -15.8], "r²SCAN-D4": [-17.8, -16.4, -15.4, -14.7], "CCSD(T)": [-17.9, -16.4, -15.4, -14.7], "range": [3.5, 2.7, 2.2, 1.9]}, "ωB97M-V_log10_chance_per_collision": [-11.9, -9.7, -8.3, -7.3], "ωB97M-V_limited_at_300_°C_by": "the products' parting, so this is only a ceiling, and the need to line up can make the real rate far lower"}, "doubts": ["Some of these results are doubtful; see the notes after them."], "notes_on_the_results": {"doubts": ["At 100 °C and 1 bar a complex's free energy in ωB97M-V is 104 kJ/mol under both the free reactants' and the products'. So once collisions have cooled it the pair can be held there, and the products may come far more slowly than this rate, which counts only free reactants."]}, "run_times": ["search over shapes, conformers and spins, with the learned potential OrbMol-v2, 4 runs (2 to 14 atoms): 10 to 50 s each on 4 vCPUs (AMD EPYC, Intel Xeon).", "ωB97X-D3(BJ) relaxations and vibrations, and single points in four functionals, in PySCF (6 atoms): 1,873 s on 16 vCPUs (AMD EPYC).", "ωB97X-D3(BJ) relaxations and vibrations, and single points in four functionals, in PySCF, 2 runs (2 to 10 atoms): 8 to 95 s each on 4 vCPUs (AMD EPYC).", "ωB97X-D3(BJ) relaxations and vibrations, and single points in four functionals, in PySCF (14 atoms): 1,652 s on 8 vCPUs (AMD EPYC).", "search for a reaction's path, with the learned potential OrbMol-v2 (16 atoms): 312 s on 16 vCPUs (AMD EPYC).", "ωB97X-D3(BJ) single points along a path, in PySCF (16 atoms): 578 s on 8 vCPUs (AMD EPYC).", "ωB97X-D3(BJ) relaxation of a complex, its vibrations, and single points in four functionals, in PySCF (16 atoms): 1,049 s on 8 vCPUs (AMD EPYC).", "CCSD(T) in a triple-zeta basis, and MP2 in that and a quadruple-zeta one, in PySCF (6 atoms): 564 s on 8 vCPUs (AMD EPYC).", "CCSD(T) in a triple-zeta basis, and MP2 in that and a quadruple-zeta one, in PySCF, 2 runs (2 to 10 atoms): 4 to 91 s each on 4 vCPUs (AMD EPYC).", "CCSD(T) in a triple-zeta basis, and MP2 in that and a quadruple-zeta one, in PySCF (14 atoms): 2,584 s on 16 vCPUs (AMD EPYC)."]}